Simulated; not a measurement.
{"formula": "LaNiAgP2", "space_group": "P4/nmm", "property": "Bader charges", "method": {"name": "r²SCAN, with Bader's analysis of the density", "program": "our DFT code", "known_error": "In our tests on over 100 crystals, our DFT code's and VASP's mean charges of an element differed by 0.01 e in the median, and by about 0.3 e at most, in perchlorates, where our DFT code's match a calculation with all the electrons."}, "notes": ["Sites are numbered by element in the order of the structure's list, and are given only where an element's atoms differ by 0.05 e or more.", "A Bader charge is not an oxidation state: in a salt it's usually smaller, and in an alloy it also counts how the atoms share the space.", "Our own script averages the atoms' charges, and gives any maximum of the density on a bond between two like atoms of a non-metal or metalloid to those atoms.", "Electrons between the atoms, as in an electride, count as an atom's unless the density has a maximum there."], "values": {"mean_charges_e": {"La": 1.65, "Ni": -0.01, "Ag": 0.04, "P": -0.84}, "charges_of_unlike_sites_e": {"P1": -0.65, "P2": -1.03}, "mean_basin_volumes_Å3": {"La": 20.1, "Ni": 11.8, "Ag": 17.9, "P": 18.9}}, "structure": {"origin_choice": 2, "cell": {"a": 4.211, "c": 9.892}, "sites": [["La", "2c", 0.25, 0.25, 0.2713], ["Ni", "2c", 0.25, 0.25, 0.5944], ["Ag", "2a", 0.75, 0.25, 0], ["P", "2b", 0.75, 0.25, 0.5], ["P", "2c", 0.25, 0.25, 0.8317]], "relaxed_in": "r²SCAN", "starting_structure": "a guess, made by putting other elements into another crystal's structure, and relaxing or resizing it with learned potentials"}, "ground_state": {"method": "r²SCAN", "program": "our DFT code", "energy_above_hull_meV_per_atom": 12, "magnetic_order": "none"}, "run_times": {"this_property": ["Our DFT code, r²SCAN single point with Bader charges (10 atoms, 486 k-points): 27 s on 4 vCPUs (AMD EPYC)."]}}